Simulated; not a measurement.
{"formula": "BaMn3Ge2", "space_group": "P6_3/mmc", "property": "Bader charges", "method": {"name": "r²SCAN, with Bader's analysis of the density", "program": "our DFT code", "known_error": "In our tests on over 100 crystals, our DFT code's and VASP's mean charges of an element differed by 0.01 e in the median, and by about 0.3 e at most, in perchlorates, where our DFT code's match a calculation with all the electrons."}, "notes": ["Sites are numbered by element in the order of the structure's list, and are given only where an element's atoms differ by 0.05 e or more.", "A Bader charge is not an oxidation state: in a salt it's usually smaller, and in an alloy it also counts how the atoms share the space.", "Our own script averages the atoms' charges, and gives any maximum of the density on a bond between two like atoms of a non-metal or metalloid to those atoms.", "Electrons between the atoms, as in an electride, count as an atom's unless the density has a maximum there.", "The remaining notes are on the crystal's structure and ground state.", "r²SCAN can give a metal moments that are too large, or that the real one lacks, and can choose the wrong order.", "r²SCAN's large moments on Mn made several metals' volumes over 5% too large in our tests."], "caution": "The crystal's structure or ground state is in some doubt; see the notes after the results.", "values": {"mean_charges_e": {"Ba": 1.23, "Mn": 0.41, "Ge": -1.23}, "charges_of_unlike_sites_e": {"Mn1": 0.48, "Mn2": 0.37}, "mean_basin_volumes_Å3": {"Ba": 29.0, "Mn": 15.1, "Ge": 27.2}}, "structure": {"cell": {"a": 4.349, "c": 15.722}, "sites": [["Ba", "2b", 0, 0, 0.25], ["Mn", "2a", 0, 0, 0], ["Mn", "4f", "1/3", "2/3", 0.0651], ["Ge", "4f", "1/3", "2/3", 0.6032]], "relaxed_in": "r²SCAN", "starting_structure": "a guess, made by putting other elements into a known structure and scaling its cell"}, "ground_state": {"method": "r²SCAN", "program": "our DFT code", "energy_above_hull_meV_per_atom": 38, "magnetic_order": "ferrimagnetic", "kind_of_order_is_decided_in_this_method": false}, "notes_on_the_results": {"notes": ["The remaining notes are on the crystal's structure and ground state.", "The magnetic order is undecided, since the lowest states are too close to rank with confidence."]}, "run_times": {"this_property": ["Our DFT code, r²SCAN single point with Bader charges (12 atoms, 576 k-points, spin-polarised): 44 s on 16 vCPUs (AMD EPYC)."]}}